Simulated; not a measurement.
{"material": "amorphous Ge₂₆Se₃₇Te₃₇", "family": "chalcogenide glasses", "design": {"Ge": 26, "As": 0, "Sb": 0, "Si": 0, "Ga": 0, "chalcogens": {"Te": 50, "Se": 50}}, "nominal_atomic_percent": {"Ge": 26, "Se": 37.0, "Te": 37.0}, "method": "One small cell of this glass, which a learned potential quenched from the melt. r²SCAN-D3 in the DFT code relaxed the atoms without spin, in a cell whose volume the potential had set, and HSE06 was run on the result. A gap lies between a cell's highest filled and lowest empty levels at Γ. The gap without tail states leaves about four orbitals per hundred atoms out of each band. The formation energy is from the elements' crystals, with no correction. The quench is many orders of magnitude faster than any real melt's, and the glass has no hydrogen or pores, so a deposited film may be denser or lighter. This composition may crystallise or unmix when it is really melted. In tests r²SCAN-D3 lowered the potential's resting cells by 20 to 75 meV/atom, so the potential's structures are approximate.", "check_against_measurements": "None of these values has been checked against measurements.", "atoms_in_the_cell": {"Ge": 21, "Se": 30, "Te": 30}, "shows_crystalline_order": false, "formation_energy_ev_per_atom": -0.054, "r2scan_gap_ev": 0.421, "r2scan_gap_without_tail_states_ev": 1.132, "hse06_gap_ev": 0.707, "hse06_gap_without_tail_states_ev": 1.509, "relaxation": {"converged": true, "steps": 22, "energy_change_ev": -2.357, "largest_force_left_ev_per_angstrom": 0.043}, "structure_from_the_learned_potential": {"cubic_cell_side_angstrom": 13.99, "positions_angstrom": {"Ge": [[4.275, 8.466, 11.102], [4.938, 7.095, 3.47], [13.099, 8.085, 11.877], [11.55, 11.95, 2.284], [11.764, 1.044, 10.177], [7.574, 3.426, 7.14], [13.072, 2.331, 13.407], [4.529, 1.911, 5.67], [2.498, 13.899, 7.867], [3.583, 10.7, 8.704], [10.216, 6.651, 13.25], [11.023, 4.269, 6.986], [10.199, 10.285, 13.148], [6.67, 13.003, 4.584], [9.093, 6.795, 7.525], [2.144, 0.643, 0.515], [1.381, 1.188, 11.051], [4.893, 10.148, 3.015], [10.301, 11.975, 5.89], [9.296, 4.833, 10.327], [3.989, 3.176, 13.243]], "Se": [[11.079, 5.994, 8.743], [12.278, 5.902, 12.33], [3.148, 0.21, 12.364], [4.921, 11.433, 5.027], [2.868, 13.082, 2.178], [10.449, 8.538, 0.725], [0.663, 3.283, 11.921], [13.636, 13.556, 10.96], [13.796, 0.275, 0.404], [5.461, 5.201, 2.112], [12.83, 3.853, 1.245], [11.625, 9.857, 11.272], [13.233, 3.501, 6.659], [7.356, 5.402, 8.603], [5.722, 2.047, 7.737], [6.73, 8.63, 3.151], [8.741, 6.949, 11.442], [3.125, 8.536, 2.918], [7.9, 12.442, 2.634], [4.532, 12.885, 8.588], [2.71, 2.749, 1.333], [3.117, 6.352, 11.1], [9.69, 2.412, 7.696], [2.134, 1.98, 8.957], [11.551, 0.175, 3.197], [10.88, 12.391, 0.052], [2.659, 0.427, 5.563], [11.0, 2.066, 12.317], [0.686, 8.318, 13.645], [5.972, 1.22, 3.905]], "Te": [[13.612, 4.78, 4.473], [8.143, 13.152, 6.735], [9.945, 12.967, 10.306], [12.337, 13.567, 5.548], [8.94, 5.091, 0.913], [9.832, 5.862, 5.068], [0.01, 8.323, 9.441], [0.207, 7.23, 5.609], [7.019, 0.079, 12.998], [8.673, 9.321, 7.958], [5.388, 8.82, 8.752], [1.884, 6.417, 8.8], [2.603, 10.464, 11.124], [0.406, 12.29, 8.062], [10.509, 3.054, 1.884], [7.812, 0.684, 10.431], [4.691, 6.22, 5.925], [13.71, 10.527, 2.762], [1.842, 10.337, 6.762], [12.129, 8.6, 4.333], [0.548, 10.834, 13.989], [5.997, 8.668, 13.1], [7.762, 10.633, 12.15], [3.191, 4.102, 5.106], [9.6, 10.656, 3.6], [4.633, 11.737, 0.958], [6.464, 2.478, 0.194], [11.245, 10.226, 7.598], [4.276, 5.868, 13.932], [7.703, 4.056, 4.623]]}}, "structure_relaxed_by_dft": {"cubic_cell_side_angstrom": 13.99, "positions_angstrom": {"Ge": [[4.541, 8.352, 11.063], [4.85, 7.198, 3.408], [12.652, 7.959, 11.905], [11.459, 12.001, 2.16], [11.708, 1.618, 10.466], [7.764, 3.196, 6.99], [13.157, 2.477, 13.656], [4.659, 1.865, 5.64], [2.457, 0.018, 7.993], [3.613, 10.719, 8.819], [9.743, 6.582, 13.219], [11.11, 4.115, 6.899], [9.796, 10.312, 13.089], [6.757, 12.83, 4.563], [9.156, 6.661, 7.303], [2.314, 0.652, 0.426], [1.35, 1.361, 11.105], [4.986, 10.277, 2.885], [10.443, 11.781, 5.891], [9.622, 4.795, 10.327], [4.166, 3.338, 12.941]], "Se": [[11.177, 5.989, 8.491], [11.747, 5.712, 12.217], [3.078, 0.143, 12.192], [4.887, 11.41, 4.991], [2.851, 12.888, 1.947], [9.977, 8.509, 0.62], [0.706, 3.415, 12.103], [13.502, 13.897, 10.937], [13.948, 0.446, 0.618], [5.181, 5.276, 2.093], [13.108, 4.14, 1.409], [11.231, 9.759, 11.255], [13.349, 3.484, 6.564], [7.499, 5.212, 8.355], [5.973, 1.807, 7.678], [6.72, 8.644, 3.003], [8.37, 6.68, 11.311], [3.138, 8.75, 2.813], [7.932, 12.21, 2.64], [4.481, 12.941, 8.69], [3.261, 2.625, 1.183], [3.511, 6.174, 10.919], [9.863, 2.269, 7.689], [2.171, 2.128, 9.025], [11.201, 0.117, 3.28], [10.684, 12.384, 13.954], [2.685, 0.476, 5.679], [10.989, 2.13, 12.855], [13.981, 8.024, 13.875], [5.936, 1.004, 3.815]], "Te": [[13.956, 5.115, 4.668], [8.273, 13.012, 6.683], [10.185, 13.354, 10.152], [12.477, 13.331, 5.338], [9.001, 5.417, 1.465], [9.924, 5.549, 4.903], [0.028, 8.378, 9.726], [13.876, 7.65, 5.616], [7.115, 0.454, 13.077], [8.707, 9.154, 7.952], [5.476, 8.905, 8.667], [1.588, 6.251, 9.186], [3.049, 10.449, 11.349], [0.453, 12.356, 8.444], [10.825, 3.45, 2.217], [7.63, 0.321, 10.364], [4.54, 6.332, 5.87], [13.84, 11.084, 2.614], [1.858, 10.437, 6.921], [11.779, 8.19, 3.894], [0.576, 10.495, 0.047], [5.886, 8.257, 13.295], [7.326, 10.736, 12.459], [3.209, 4.019, 5.31], [9.766, 10.455, 3.638], [5.035, 12.013, 0.891], [6.857, 3.142, 13.467], [11.301, 10.037, 7.587], [3.884, 5.915, 13.937], [7.81, 3.58, 4.443]]}}, "run_times": ["a learned potential's quench at 0.5 K/ps in LAMMPS, 4 melts to a run, 4 runs (400 atoms): 6,082 to 6,176 s each on 4 vCPUs (AMD EPYC).", "a learned potential's quench of 6 small cells in LAMMPS (81 atoms): 216 s on 4 vCPUs (AMD EPYC).", "r²SCAN-D3 relaxation, 6 runs (81 atoms): 276 to 402 s each on 16 vCPUs (Intel Xeon).", "r²SCAN-D3 single point, 6 runs (81 atoms): 10 to 20 s each on 16 vCPUs (AMD EPYC, Intel Xeon).", "HSE06 single point, 6 runs (81 atoms): 37 to 50 s each on 16 vCPUs (AMD EPYC, Intel Xeon)."]}